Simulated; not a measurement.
{"series": "added HF, on fluorinated anatase TiO₂(101), with 5.2 terminal F and 5.2 bridging F per nm²", "what_changes": "the coverage", "about": "These values are gathered from the members' own records, and the series may have further members that aren't given here. A pair of members is compared in the methods that have both. The methods disagree on it if two put it in opposite orders, each by more than any stated margin, and it's otherwise too close to tell if one is within that margin. Signs are counted likewise. A percentage is null where the mean size is within the margin. Agreement between methods doesn't show that they're right.", "quantities": [{"quantity": "the mean energy of HF(g) → HF(surface, split or whole), in eV", "methods_and_checks": ["r²SCAN+rVV10, on the lowest structures that a search on learned potentials and DFT's relaxations found. A mean or a change counts from the starting surface. RPBE, rev-vdW-DF2 and HSE06 are single points on the r²SCAN+rVV10 structures and lattice, and of those only rev-vdW-DF2 has dispersion. The cell keeps the untreated lattice, so a modified layer can be strained. Energies have no zero-point, thermal or spin–orbit terms, and none is a barrier. These values haven't been checked against measurements."], "members": [{"member": "0.9 per nm², or 1/6 for each (1×1) cell of the unreconstructed face", "note": "The added atoms lie on the surface, and break none of its back bonds. Still whole: 1 of the 1 HF.", "r²SCAN+rVV10": -0.25, "RPBE": 0.08, "rev-vdW-DF2": -0.15, "HSE06": -0.06}, {"member": "1.7 per nm², or 1/3 for each (1×1) cell of the unreconstructed face", "note": "Back bonds broken in the cell: 5. Added atoms that lie beneath a neighbour, other than H on N, O or a halogen: 0. Atoms other than H, N, O, S and halogens that lie over 1.2 Å from the starting places that they best match: 1 Ti (up to 4.3 Å; 1 lifted by over 1.5 Å, and at most 2.5). Still whole: 0 of the 2 HF. Formed, and still on the surface: 1 H₂O (1 bonded to an atom of the surface).", "r²SCAN+rVV10": -0.59, "RPBE": -0.42, "rev-vdW-DF2": -0.5, "HSE06": -0.47}, {"member": "3.4 per nm², or 2/3 for each (1×1) cell of the unreconstructed face", "note": "Back bonds broken in the cell: 5. Added atoms that lie beneath a neighbour, other than H on N, O or a halogen: 0. Atoms other than H, N, O, S and halogens that lie over 1.2 Å from the starting places that they best match: 1 Ti (up to 3.0 Å; 1 lifted by over 1.5 Å, and at most 2.7). Still whole: 0 of the 4 HF. Formed, and still on the surface: 1 H₂O (1 bonded to an atom of the surface).", "r²SCAN+rVV10": -0.81, "RPBE": -0.5, "rev-vdW-DF2": -0.7, "HSE06": -0.63}, {"member": "5.2 per nm², or 1 for each (1×1) cell of the unreconstructed face", "note": "Back bonds broken in the cell: 30 (6 of them to the starting surface's bridging OH, NHₓ or F). Added atoms that lie beneath a neighbour, other than H on N, O or a halogen: 0. Atoms other than H, N, O, S and halogens that lie over 1.2 Å from the starting places that they best match: 6 Ti (up to 2.9 Å; 6 lifted by over 1.5 Å, and at most 2.2). Still whole: 0 of the 6 HF. New bonds among the surface's own atoms: 6 Ti–F and 12 Ti–O.", "r²SCAN+rVV10": -0.78, "RPBE": -0.62, "rev-vdW-DF2": -0.7, "HSE06": -0.65}, {"member": "6.9 per nm², or 4/3 for each (1×1) cell of the unreconstructed face", "note": "Back bonds broken in the cell: 10. Added atoms that lie beneath a neighbour, other than H on N, O or a halogen: 0. Atoms other than H, N, O, S and halogens that lie over 1.2 Å from the starting places that they best match: 2 Ti (up to 3.0 Å; 2 lifted by over 1.5 Å, and at most 2.7). Still whole: 0 of the 8 HF. Formed, and still on the surface: 2 H₂O (2 bonded to an atom of the surface).", "r²SCAN+rVV10": -0.82, "RPBE": -0.51, "rev-vdW-DF2": -0.71, "HSE06": -0.65}], "agreement": {"margin": 0.03, "all methods": {"on_each_member's_sign": {"agree": 4, "disagree": 1}, "on_each_pair's_order": {"agree": 7, "disagree": 1, "too_close_to_tell": 2}}, "RPBE against r²SCAN+rVV10": {"on_each_member's_sign": {"agree": 4, "disagree": 1}, "on_each_pair's_order": {"agree": 7, "disagree": 1, "too_close_to_tell": 2}, "mean_difference": 0.256, "mean_absolute_difference_as_percent_of_the_mean_size": 39.4, "mean_absolute_difference_in_changes_between_members_as_percent_of_their_mean_size": 35.3}, "rev-vdW-DF2 against r²SCAN+rVV10": {"on_each_member's_sign": {"agree": 5, "disagree": 0}, "on_each_pair's_order": {"agree": 7, "disagree": 0, "too_close_to_tell": 3}, "mean_difference": 0.098, "mean_absolute_difference_as_percent_of_the_mean_size": 15.1, "mean_absolute_difference_in_changes_between_members_as_percent_of_their_mean_size": 5.9}, "HSE06 against r²SCAN+rVV10": {"on_each_member's_sign": {"agree": 5, "disagree": 0}, "on_each_pair's_order": {"agree": 7, "disagree": 0, "too_close_to_tell": 3}, "mean_difference": 0.158, "mean_absolute_difference_as_percent_of_the_mean_size": 24.3, "mean_absolute_difference_in_changes_between_members_as_percent_of_their_mean_size": 14.0}}}, {"quantity": "the rise of the vacuum level over the slab's inside, in eV", "methods_and_checks": [{"for": ["0.9 per nm², or 1/6 for each (1×1) cell of the unreconstructed face"], "about": "r²SCAN+rVV10, on the lowest structures that a search on learned potentials and DFT's relaxations found. A mean or a change counts from the starting surface. RPBE, rev-vdW-DF2 and HSE06 are single points on the r²SCAN+rVV10 structures and lattice, and of those only rev-vdW-DF2 has dispersion. The cell keeps the untreated lattice, so a modified layer can be strained. Energies have no zero-point, thermal or spin–orbit terms, and none is a barrier. These values haven't been checked against measurements."}, {"for": ["1.7 per nm², or 1/3 for each (1×1) cell of the unreconstructed face", "3.4 per nm², or 2/3 for each (1×1) cell of the unreconstructed face", "5.2 per nm², or 1 for each (1×1) cell of the unreconstructed face", "6.9 per nm², or 4/3 for each (1×1) cell of the unreconstructed face"], "about": "r²SCAN+rVV10, on the lowest structures that a search on learned potentials and DFT's relaxations found. A mean or a change counts from the starting surface. RPBE, rev-vdW-DF2 and HSE06 are single points on the r²SCAN+rVV10 structures and lattice, and of those only rev-vdW-DF2 has dispersion. The cell keeps the untreated lattice, so a modified layer can be strained. Energies have no zero-point, thermal or spin–orbit terms, and none is a barrier. These values haven't been checked against measurements. A rebuilt layer's shift of levels depends on the structure that its search ended in, which all the methods share. In 76 such layers a second search moved it by a mean 22% (0.24 eV) in r²SCAN+rVV10, and by up to 2 eV, with a change of sign. It moved 78 plain overlayers' shifts by a mean 4%, and seven of those by 0.05 to 0.5 eV."}], "members": [{"member": "0.9 per nm², or 1/6 for each (1×1) cell of the unreconstructed face", "r²SCAN+rVV10": -0.05, "RPBE": -0.04, "rev-vdW-DF2": -0.04, "HSE06": -0.05}, {"member": "1.7 per nm², or 1/3 for each (1×1) cell of the unreconstructed face", "r²SCAN+rVV10": -0.85, "RPBE": -0.8, "rev-vdW-DF2": -0.8, "HSE06": -0.9}, {"member": "3.4 per nm², or 2/3 for each (1×1) cell of the unreconstructed face", "r²SCAN+rVV10": -0.17, "RPBE": -0.16, "rev-vdW-DF2": -0.17, "HSE06": -0.18}, {"member": "5.2 per nm², or 1 for each (1×1) cell of the unreconstructed face", "r²SCAN+rVV10": -0.43, "RPBE": -0.37, "rev-vdW-DF2": -0.4, "HSE06": -0.47}, {"member": "6.9 per nm², or 4/3 for each (1×1) cell of the unreconstructed face", "r²SCAN+rVV10": -0.32, "RPBE": -0.29, "rev-vdW-DF2": -0.3, "HSE06": -0.33}], "agreement": {"margin": 0.03, "all methods": {"on_each_member's_sign": {"agree": 5, "disagree": 0}, "on_each_pair's_order": {"agree": 10, "disagree": 0}}, "RPBE against r²SCAN+rVV10": {"on_each_member's_sign": {"agree": 5, "disagree": 0}, "on_each_pair's_order": {"agree": 10, "disagree": 0}, "mean_difference": 0.032, "mean_absolute_difference_as_percent_of_the_mean_size": 8.8, "mean_absolute_difference_in_changes_between_members_as_percent_of_their_mean_size": 7.5}, "rev-vdW-DF2 against r²SCAN+rVV10": {"on_each_member's_sign": {"agree": 5, "disagree": 0}, "on_each_pair's_order": {"agree": 10, "disagree": 0}, "mean_difference": 0.022, "mean_absolute_difference_as_percent_of_the_mean_size": 6.0, "mean_absolute_difference_in_changes_between_members_as_percent_of_their_mean_size": 6.5}, "HSE06 against r²SCAN+rVV10": {"on_each_member's_sign": {"agree": 5, "disagree": 0}, "on_each_pair's_order": {"agree": 10, "disagree": 0}, "mean_difference": -0.022, "mean_absolute_difference_as_percent_of_the_mean_size": 6.0, "mean_absolute_difference_in_changes_between_members_as_percent_of_their_mean_size": 7.0}}}, {"quantity": "the energy to take off TiF₄(g), in eV", "methods_and_checks": ["r²SCAN+rVV10. Each value is one local removal from the lowest structure that a search found, with ligands from within 5 Å. What stays behind was only relaxed, so a value is an upper bound, and can jump by several eV between members with the atom that was within reach and how well its hole heals. All the methods share those structures, so their agreement doesn't make such a jump a trend in etching. None has been checked against a measurement. RPBE, rev-vdW-DF2 and HSE06 are single points on the r²SCAN+rVV10 structures and lattice, and of those only rev-vdW-DF2 has dispersion. The cell keeps the untreated lattice, so a modified layer can be strained. Energies have no zero-point, thermal or spin–orbit terms, and none is a barrier."], "members": [{"member": "0.9 per nm², or 1/6 for each (1×1) cell of the unreconstructed face", "note": "Bonds cut: 4 Ti–O, 2 Ti–F and 1 F–H. It had 2 of its 4 ligands, and took 2 from other atoms.", "r²SCAN+rVV10": 2.18, "RPBE": 0.16, "rev-vdW-DF2": 1.57, "HSE06": 1.3}, {"member": "1.7 per nm², or 1/3 for each (1×1) cell of the unreconstructed face", "note": "Bonds cut: 1 Ti–O and 3 Ti–F. It had 4 of its 4 ligands already.", "r²SCAN+rVV10": 1.66, "RPBE": 0.18, "rev-vdW-DF2": 1.17, "HSE06": 1.01}, {"member": "3.4 per nm², or 2/3 for each (1×1) cell of the unreconstructed face", "note": "Bonds cut: 4 Ti–O and 3 Ti–F. It had 2 of its 4 ligands, and took 2 from other atoms.", "r²SCAN+rVV10": 3.13, "RPBE": 0.71, "rev-vdW-DF2": 2.39, "HSE06": 2.09}, {"member": "5.2 per nm², or 1 for each (1×1) cell of the unreconstructed face", "note": "Bonds cut: 3 Ti–O and 4 Ti–F. It had 3 of its 4 ligands, and took 1 from other atoms.", "r²SCAN+rVV10": 4.27, "RPBE": 1.55, "rev-vdW-DF2": 3.47, "HSE06": 3.07}], "agreement": {"margin": 0.03, "all methods": {"on_each_member's_sign": {"agree": 4, "disagree": 0}, "on_each_pair's_order": {"agree": 5, "disagree": 0, "too_close_to_tell": 1}}, "RPBE against r²SCAN+rVV10": {"on_each_member's_sign": {"agree": 4, "disagree": 0}, "on_each_pair's_order": {"agree": 5, "disagree": 0, "too_close_to_tell": 1}, "mean_difference": -2.16, "mean_absolute_difference_as_percent_of_the_mean_size": 76.9, "mean_absolute_difference_in_changes_between_members_as_percent_of_their_mean_size": 46.9}, "rev-vdW-DF2 against r²SCAN+rVV10": {"on_each_member's_sign": {"agree": 4, "disagree": 0}, "on_each_pair's_order": {"agree": 6, "disagree": 0}, "mean_difference": -0.66, "mean_absolute_difference_as_percent_of_the_mean_size": 23.5, "mean_absolute_difference_in_changes_between_members_as_percent_of_their_mean_size": 12.1}, "HSE06 against r²SCAN+rVV10": {"on_each_member's_sign": {"agree": 4, "disagree": 0}, "on_each_pair's_order": {"agree": 6, "disagree": 0}, "mean_difference": -0.942, "mean_absolute_difference_as_percent_of_the_mean_size": 33.5, "mean_absolute_difference_in_changes_between_members_as_percent_of_their_mean_size": 20.6}}}, {"quantity": "the energy to take off H₂O(g), in eV", "methods_and_checks": ["r²SCAN+rVV10. Each value is one local removal from the lowest structure that a search found, with ligands from within 5 Å. What stays behind was only relaxed, so a value is an upper bound, and can jump by several eV between members with the atom that was within reach and how well its hole heals. All the methods share those structures, so their agreement doesn't make such a jump a trend in etching. None has been checked against a measurement. RPBE, rev-vdW-DF2 and HSE06 are single points on the r²SCAN+rVV10 structures and lattice, and of those only rev-vdW-DF2 has dispersion. The cell keeps the untreated lattice, so a modified layer can be strained. Energies have no zero-point, thermal or spin–orbit terms, and none is a barrier."], "members": [{"member": "1.7 per nm², or 1/3 for each (1×1) cell of the unreconstructed face", "note": "Bonds cut: 1 Ti–O. It had 2 of its 2 ligands already.", "r²SCAN+rVV10": 0.9, "RPBE": 0.5, "rev-vdW-DF2": 0.8, "HSE06": 0.75}, {"member": "3.4 per nm², or 2/3 for each (1×1) cell of the unreconstructed face", "note": "Bonds cut: 1 Ti–O. It had 2 of its 2 ligands already.", "r²SCAN+rVV10": 1.29, "RPBE": 0.45, "rev-vdW-DF2": 1.06, "HSE06": 0.93}, {"member": "5.2 per nm², or 1 for each (1×1) cell of the unreconstructed face", "note": "Bonds cut: 2 O–H and 3 Ti–O. It had none of its 2 ligands, and took 2 from other atoms.", "r²SCAN+rVV10": 2.84, "RPBE": 1.22, "rev-vdW-DF2": 2.42, "HSE06": 2.26}, {"member": "6.9 per nm², or 4/3 for each (1×1) cell of the unreconstructed face", "note": "Bonds cut: 1 Ti–O. It had 2 of its 2 ligands already.", "r²SCAN+rVV10": 1.29, "RPBE": 0.43, "rev-vdW-DF2": 1.06, "HSE06": 0.94}], "agreement": {"margin": 0.03, "all methods": {"on_each_member's_sign": {"agree": 4, "disagree": 0}, "on_each_pair's_order": {"agree": 3, "disagree": 2, "too_close_to_tell": 1}}, "RPBE against r²SCAN+rVV10": {"on_each_member's_sign": {"agree": 4, "disagree": 0}, "on_each_pair's_order": {"agree": 3, "disagree": 2, "too_close_to_tell": 1}, "mean_difference": -0.93, "mean_absolute_difference_as_percent_of_the_mean_size": 58.9, "mean_absolute_difference_in_changes_between_members_as_percent_of_their_mean_size": 63.2}, "rev-vdW-DF2 against r²SCAN+rVV10": {"on_each_member's_sign": {"agree": 4, "disagree": 0}, "on_each_pair's_order": {"agree": 5, "disagree": 0, "too_close_to_tell": 1}, "mean_difference": -0.245, "mean_absolute_difference_as_percent_of_the_mean_size": 15.5, "mean_absolute_difference_in_changes_between_members_as_percent_of_their_mean_size": 16.5}, "HSE06 against r²SCAN+rVV10": {"on_each_member's_sign": {"agree": 4, "disagree": 0}, "on_each_pair's_order": {"agree": 5, "disagree": 0, "too_close_to_tell": 1}, "mean_difference": -0.36, "mean_absolute_difference_as_percent_of_the_mean_size": 22.8, "mean_absolute_difference_in_changes_between_members_as_percent_of_their_mean_size": 22.3}}}]}